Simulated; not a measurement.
{"series": "Core-level shifts of Zr in β-Ga₂O₃", "what_changes": "its site, its partner and the charge", "about": "These values are gathered from the members' own records, and the series may have further members that aren't given here. A pair of members is compared in the methods that have both. The methods disagree on it if two put it in opposite orders, each by more than any stated margin, and it's otherwise too close to tell if one is within that margin. Signs are counted likewise. A percentage is null where the mean size is within the margin. Agreement between methods doesn't show that they're right.", "quantities": [{"quantity": "its Zr 3d shift, against the line of Zr_Ga(+1) in the same crystal, in eV", "methods_and_checks": ["Each is a ΔSCF shift in VASP, with a whole core hole, on r²SCAN's structure in a cell of 170 sites, and is positive for a higher binding energy. A small v is a vacancy. This method missed its lab check: r²SCAN's shifts of hosts' atoms were a mean 56% off those measured for the same bonds at surfaces, at interfaces and in films, mostly too large at charged defects and too small at neutral ones, and its shifts of guests were 89% off. That of Si–H in silicon had the wrong sign, and no metal's line was checked."], "members": [{"member": "Al_Ga–Zr_Ga(+1)", "note": "The Zr has 6 O at 2.02 to 2.20 Å. The site of Ga that holds Al is of kind 2 of 2, which has 6 O at 1.94 to 2.07 Å in the perfect crystal. The site of Ga that holds Zr is of kind 2 of 2, which has 6 O at 1.94 to 2.07 Å in the perfect crystal.", "r²SCAN": 0.02, "HSE06": 0.02, "PBEsol": 0.02}, {"member": "Be_Ga–Zr_Ga(0)", "note": "The Zr has 6 O at 1.97 to 2.30 Å. The site of Ga that holds Be is of kind 1 of 2, which has 4 O at 1.84 to 1.87 Å in the perfect crystal. The site of Ga that holds Zr is of kind 2 of 2, which has 6 O at 1.94 to 2.08 Å in the perfect crystal.", "r²SCAN": -0.52, "HSE06": -0.53, "PBEsol": -0.5}, {"member": "C_O–Zr_Ga(-1)", "note": "The Zr has 5 O at 2.02 to 2.30 Å and 1 C at 2.10 Å. The site of Ga that holds Zr is of kind 2 of 2, which has 6 O at 1.94 to 2.08 Å in the perfect crystal. The site of O that holds C is of kind 1 of 3, which has 4 Ga at 1.87 to 2.08 Å in the perfect crystal.", "r²SCAN": -2.12, "HSE06": -2.22, "PBEsol": -1.97}, {"member": "Ca_Ga–Zr_Ga(0)", "note": "The Zr has 6 O at 1.96 to 2.19 Å. The site of Ga that holds Ca is of kind 2 of 2, which has 6 O at 1.94 to 2.07 Å in the perfect crystal. The site of Ga that holds Zr is of kind 2 of 2, which has 6 O at 1.94 to 2.07 Å in the perfect crystal.", "r²SCAN": -0.62, "HSE06": -0.63, "PBEsol": -0.6}, {"member": "In_Ga–Zr_Ga(+1)", "note": "The Zr has 6 O at 2.02 to 2.19 Å. The site of Ga that holds In is of kind 2 of 2, which has 6 O at 1.94 to 2.07 Å in the perfect crystal. The site of Ga that holds Zr is of kind 2 of 2, which has 6 O at 1.94 to 2.07 Å in the perfect crystal.", "r²SCAN": 0.0, "HSE06": 0.01, "PBEsol": 0.0}, {"member": "Li_Ga–Zr_Ga(-1)", "note": "The Zr has 6 O at 1.94 to 2.28 Å. The site of Ga that holds Zr is of kind 2 of 2, which has 6 O at 1.94 to 2.07 Å in the perfect crystal. The site of Ga that holds Li is of kind 2 of 2, which has 6 O at 1.94 to 2.07 Å in the perfect crystal.", "r²SCAN": -1.1, "HSE06": -1.14, "PBEsol": -1.06}, {"member": "N_O–Zr_Ga(0)", "note": "The Zr has 5 O at 2.02 to 2.23 Å and 1 N at 2.11 Å. The site of O that holds N is of kind 1 of 3, which has 4 Ga at 1.87 to 2.07 Å in the perfect crystal. The site of Ga that holds Zr is of kind 2 of 2, which has 6 O at 1.94 to 2.07 Å in the perfect crystal.", "r²SCAN": -0.9, "HSE06": -0.93, "PBEsol": -0.84}, {"member": "Zn_Ga–Zr_Ga(0)", "note": "The Zr has 6 O at 1.97 to 2.23 Å. The site of Ga that holds Zn is of kind 2 of 2, which has 6 O at 1.94 to 2.07 Å in the perfect crystal. The site of Ga that holds Zr is of kind 2 of 2, which has 6 O at 1.94 to 2.07 Å in the perfect crystal.", "r²SCAN": -0.57, "HSE06": -0.58, "PBEsol": -0.55}, {"member": "Zr_Ga–H_i(0)", "note": "The Zr has 1 H at 2.03 Å and 6 O at 2.05 to 2.29 Å. The site of Ga that holds Zr is of kind 2 of 2, which has 6 O at 1.94 to 2.07 Å in the perfect crystal.", "r²SCAN": -0.84, "HSE06": -0.88, "PBEsol": -0.82}, {"member": "Zr_Ga–O_i(+1)", "note": "The Zr has 7 O at 2.04 to 2.21 Å. The site of Ga that holds Zr is of kind 2 of 2, which has 6 O at 1.94 to 2.07 Å in the perfect crystal. The site of O that holds O and O is of kind 3 of 3, which has 3 Ga at 1.84 to 1.94 Å in the perfect crystal.", "r²SCAN": -0.07, "HSE06": -0.04, "PBEsol": -0.1}, {"member": "Zr_Ga–O_i(-1)", "note": "The Zr has 7 O at 2.04 to 2.33 Å. The site of Ga that holds Zr is of kind 2 of 2, which has 6 O at 1.94 to 2.07 Å in the perfect crystal.", "r²SCAN": -1.64, "HSE06": -1.69, "PBEsol": -1.57}, {"member": "Zr_Ga–v_Ga(-2)", "note": "The Zr has 6 O at 2.05 to 2.09 Å. The empty site of Ga is of kind 1 of 2, which has 4 O at 1.84 to 1.87 Å in the perfect crystal. The empty site of Ga is of kind 1 of 2, which has 4 O at 1.84 to 1.87 Å in the perfect crystal.", "r²SCAN": -1.72, "HSE06": -1.76, "PBEsol": -1.67}], "agreement": {"margin": 0.1, "all methods": {"on_each_member's_sign": {"agree": 9, "disagree": 0, "too_close_to_tell": 3}, "on_each_pair's_order": {"agree": 58, "disagree": 0, "too_close_to_tell": 8}}, "HSE06 against r²SCAN": {"on_each_member's_sign": {"agree": 9, "disagree": 0, "too_close_to_tell": 3}, "on_each_pair's_order": {"agree": 58, "disagree": 0, "too_close_to_tell": 8}, "mean_difference": -0.0242, "mean_absolute_difference_as_percent_of_the_mean_size": 3.7, "mean_absolute_difference_in_changes_between_members_as_percent_of_their_mean_size": 4.6}, "PBEsol against r²SCAN": {"on_each_member's_sign": {"agree": 9, "disagree": 0, "too_close_to_tell": 3}, "on_each_pair's_order": {"agree": 58, "disagree": 0, "too_close_to_tell": 8}, "mean_difference": 0.035, "mean_absolute_difference_as_percent_of_the_mean_size": 4.7, "mean_absolute_difference_in_changes_between_members_as_percent_of_their_mean_size": 6.0}}}]}